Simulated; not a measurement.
{"formula": "Ba3LaScS6", "space_group": "R-3c", "property": "orbital make-up of the electronic states", "method": {"name": "r²SCAN+rVV10, with Löwdin's projections of the states", "program": "our DFT code", "known_error": "In our tests on 61 crystals, our DFT code and VASP agreed within 0.05 eV on a centre and 1 point on a share nine times in ten, but another choice of orbitals often changes a share by 10 to 60% of itself, and typically moves a centre by 0.1 eV, or by 0.3 for an early metal's d and 0.7 for a metal's p."}, "notes": ["Our DFT code projects the states on free atoms' orbitals, made orthogonal by Löwdin's method, and our own script averages over energy, so counts and shares are approximate.", "A shell's centre is the mean energy of the middle 80% of its filled states, over all its element's atoms, and its marks are the means around their 10% and 90% points. Its count includes its share of the bonds, so a formally empty shell has one too.", "Energies are from the valence-band top, and states are counted down to −12 eV, or −17 for Ba 5p, La 5d, Sc 3d and S 3p. A shell may have gaps between its marks, so its centre is a mean and needn't be a level. Weight in a distant band can pull a mark far out, and the centre too.", "The shares of the highest filled and the lowest empty state are means over any states that are degenerate with them. Those within 0.3 eV can differ, since a flatter band nearby can outweigh that state.", "The rest of the states lies in shells that aren't named, such as most elements' outer s, or in no orbital, as between the atoms. Most metals' empty p shells aren't projected on, so their neighbours' counts and shares take in part of that weight.", "The empty d shell of Ba is projected on for the shares, and not for the counts.", "The d shells of Ba, La and Sc are wide enough to take in part of the neighbours' states, so their weight in the filled states can be too high.", "The f shell of La is empty in the free atom, so its count is mixed in from other states, and its weight in the filled states depends much on the projection.", "These states are calculated without spin–orbit coupling, which would split Ba 5p.", "The remaining notes are on the crystal's structure and ground state.", "The gap in r²SCAN+rVV10 is typically 20 to 30% too narrow, by our tests."], "values": {"filled_shells": {"Ba 5p": {"electrons_per_atom": 6.0, "centre_eV": -11.76, "lower_mark_eV": -12.4, "upper_mark_eV": -10.5}, "La 5d": {"electrons_per_atom": 1.9, "centre_eV": null, "lower_mark_eV": null, "upper_mark_eV": -0.8}, "La 4f": {"electrons_per_atom": 0.2, "centre_eV": -0.98, "lower_mark_eV": -4.1, "upper_mark_eV": -0.2}, "Sc 3d": {"electrons_per_atom": 1.6, "centre_eV": null, "lower_mark_eV": null, "upper_mark_eV": -1.0}, "S 3p": {"electrons_per_atom": 5.1, "centre_eV": -1.4, "lower_mark_eV": -2.5, "upper_mark_eV": -0.3}}, "shares_within_0.3_eV_of_the_valence_band_top_percent": {"S 3p": 90, "Ba 5d": 4, "La 5d": 1, "La 4f": 1, "Sc 3d": 1, "the rest": 3}, "shares_within_0.3_eV_of_the_conduction_band_bottom_percent": {"Sc 3d": 39, "La 5d": 27, "Ba 5d": 16, "S 3p": 8, "La 4f": 2, "the rest": 9}, "shares_of_the_highest_filled_state_percent": {"S 3p": 94, "La 4f": 2, "the rest": 3}, "shares_of_the_lowest_empty_state_percent": {"Sc 3d": 39, "La 5d": 29, "Ba 5d": 16, "S 3p": 6, "the rest": 10}}, "structure": {"cell": {"a": 12.09, "c": 14.207}, "sites": [["Ba", "18e", 0.3749, 0, 0.25], ["La", "6a", 0, 0, 0.25], ["Sc", "6b", 0, 0, 0], ["S", "36f", 0.0241, 0.1827, 0.3899]], "relaxed_in": "r²SCAN+rVV10", "starting_structure": "a guess, made by putting other elements into another crystal's structure, and relaxing or resizing it with learned potentials"}, "ground_state": {"method": "r²SCAN+rVV10", "program": "our DFT code", "energy_above_hull_meV_per_atom": 0, "magnetic_order": "none"}, "notes_on_the_results": {"notes": ["Part of La 5d lies far down, among the s bands, which pull its lower mark down to −11.1 eV, and can pull its centre too, which comes out at −2.96 eV, so neither is given as a value.", "Part of Sc 3d lies far down, among the s bands, which pull its lower mark down to −9.1 eV, and can pull its centre too, which comes out at −2.23 eV, so neither is given as a value.", "The highest energy at which Ba 5p holds most of the states is −11.44 eV, with no empty range between that and the next filled states."]}, "run_times": {"this_property": ["Our DFT code, r²SCAN+rVV10 single point with density of states, 2 runs (22 atoms, 3×3×3 k-mesh, 7×7×7 k-mesh for the density of states): 37 to 59 s each on 16 vCPUs.", "Of these, the runs added for the analysis of the shells (methods run: r²SCAN+rVV10) used 9.9 vCPU-minutes.", "Of these, the runs added for the analysis of the band edges (methods run: r²SCAN+rVV10) used 16 vCPU-minutes.", "A calculation may also rest on runs that weren't added for it."]}}